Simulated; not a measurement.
{"material": "amorphous Si₄₃Y₃₄Al₂₃ oxide", "family": "silicate, aluminate and oxynitride glasses", "design": {"Al": 23, "Mg": 0, "Sr": 0, "La": 0, "Y": 34, "Sc": 0, "Ta": 0, "Ti": 0, "nitrogen": 0}, "nominal_atomic_percent": {"Si": 15.84, "Y": 12.52, "Al": 8.47, "O": 63.17}, "method": "One small cell of this glass, which a learned potential quenched from the melt. r²SCAN in the DFT code relaxed the atoms without spin, in a cell whose volume the potential had set, and HSE06 was run on the result. A gap lies between a cell's highest filled and lowest empty levels at Γ, so tail and defect states count. The formation energy is from the elements' crystals and O₂ and N₂ molecules, with no correction. The quench is many orders of magnitude faster than any real melt's, and the glass has no hydrogen or pores, so a deposited film may be denser or lighter. This composition may crystallise or unmix when it is really melted.", "check_against_measurements": "None of these values has been checked against measurements.", "atoms_in_the_cell": {"Al": 6, "O": 50, "Si": 13, "Y": 10}, "shows_crystalline_order": false, "formation_energy_ev_per_atom": -3.273, "r2scan_gap_ev": 4.646, "hse06_gap_ev": 5.736, "relaxation": {"converged": true, "steps": 5, "energy_change_ev": -0.079, "largest_force_left_ev_per_angstrom": 0.064}, "structure_from_the_learned_potential": {"cubic_cell_side_angstrom": 10.233, "positions_angstrom": {"Al": [[1.306, 9.013, 9.303], [0.211, 6.627, 5.96], [8.806, 6.277, 3.159], [4.729, 10.189, 5.283], [1.079, 4.557, 8.153], [8.185, 3.319, 3.975]], "O": [[7.717, 6.766, 9.191], [9.181, 7.234, 6.996], [6.654, 7.07, 6.763], [4.943, 1.432, 6.235], [7.389, 7.337, 3.74], [9.85, 9.825, 4.519], [4.427, 10.147, 9.756], [3.712, 6.041, 1.126], [9.759, 0.907, 8.342], [1.248, 2.781, 8.076], [6.096, 8.394, 1.732], [1.562, 7.654, 5.509], [0.264, 2.19, 0.319], [5.887, 4.27, 0.439], [7.948, 9.759, 7.257], [5.88, 9.192, 4.369], [3.89, 2.314, 8.998], [7.196, 2.466, 8.069], [3.026, 3.529, 5.653], [3.22, 1.446, 1.325], [4.02, 1.146, 3.868], [6.738, 3.629, 2.961], [3.929, 7.236, 6.43], [2.418, 5.257, 9.015], [2.091, 8.641, 7.848], [2.097, 6.334, 3.09], [3.04, 9.731, 5.671], [9.799, 8.846, 9.349], [3.695, 4.369, 3.304], [0.79, 5.093, 6.492], [9.153, 1.931, 3.527], [0.701, 4.244, 1.856], [5.278, 9.252, 7.017], [7.684, 5.819, 1.761], [7.552, 9.962, 9.752], [1.376, 0.623, 3.029], [9.246, 4.705, 3.923], [9.841, 7.276, 1.912], [10.208, 4.672, 9.629], [1.891, 0.593, 9.391], [4.941, 7.161, 8.865], [8.396, 3.473, 0.997], [7.24, 3.204, 5.472], [5.507, 4.288, 7.093], [8.1, 4.874, 7.322], [3.224, 9.217, 2.49], [1.967, 8.153, 0.384], [4.752, 6.863, 3.438], [9.707, 7.133, 4.467], [0.935, 2.009, 5.161]], "Si": [[0.655, 1.707, 9.1], [7.916, 6.435, 7.662], [8.737, 9.905, 8.647], [7.018, 3.669, 7.044], [2.691, 8.31, 6.418], [9.951, 3.677, 0.704], [5.218, 7.658, 7.349], [5.955, 7.947, 3.291], [0.144, 1.075, 4.099], [3.436, 1.149, 9.991], [7.076, 4.321, 1.491], [3.023, 0.571, 2.708], [3.648, 5.867, 2.754]], "Y": [[1.087, 8.345, 3.332], [4.975, 3.271, 4.757], [1.418, 4.182, 4.284], [6.006, 0.725, 8.238], [4.536, 4.707, 9.098], [4.213, 8.192, 0.551], [8.161, 8.668, 5.398], [8.066, 7.901, 0.648], [2.673, 1.756, 6.572], [1.429, 6.053, 0.722]]}}, "structure_relaxed_by_dft": {"cubic_cell_side_angstrom": 10.233, "positions_angstrom": {"Al": [[1.315, 9.01, 9.293], [0.192, 6.622, 5.962], [8.808, 6.272, 3.163], [4.716, 10.187, 5.284], [1.072, 4.559, 8.165], [8.19, 3.333, 3.973]], "O": [[7.737, 6.731, 9.201], [9.178, 7.244, 7.009], [6.657, 7.077, 6.787], [4.921, 1.443, 6.232], [7.378, 7.32, 3.758], [9.856, 9.839, 4.518], [4.414, 10.145, 9.765], [3.714, 6.039, 1.142], [9.758, 0.907, 8.341], [1.256, 2.784, 8.08], [6.089, 8.353, 1.734], [1.566, 7.624, 5.509], [0.253, 2.195, 0.319], [5.888, 4.285, 0.44], [7.966, 9.784, 7.239], [5.871, 9.192, 4.362], [3.909, 2.327, 9.001], [7.217, 2.467, 8.073], [3.026, 3.546, 5.694], [3.218, 1.464, 1.332], [3.975, 1.162, 3.887], [6.731, 3.665, 2.974], [3.942, 7.234, 6.433], [2.416, 5.266, 9.014], [2.098, 8.632, 7.841], [2.088, 6.337, 3.071], [3.033, 9.705, 5.652], [9.805, 8.828, 9.325], [3.672, 4.376, 3.326], [0.777, 5.094, 6.5], [9.137, 1.932, 3.504], [0.684, 4.239, 1.862], [5.274, 9.267, 7.027], [7.705, 5.817, 1.754], [7.557, 9.943, 9.738], [1.361, 0.591, 2.993], [9.259, 4.712, 3.951], [9.839, 7.298, 1.926], [10.212, 4.681, 9.643], [1.888, 0.598, 9.395], [4.94, 7.164, 8.859], [8.381, 3.461, 1.0], [7.246, 3.177, 5.47], [5.528, 4.273, 7.081], [8.11, 4.874, 7.306], [3.259, 9.224, 2.483], [1.973, 8.145, 0.369], [4.745, 6.855, 3.459], [9.693, 7.155, 4.474], [0.961, 2.026, 5.085]], "Si": [[0.649, 1.71, 9.105], [7.919, 6.43, 7.671], [8.742, 9.896, 8.641], [7.044, 3.657, 7.039], [2.701, 8.295, 6.41], [9.933, 3.678, 0.708], [5.223, 7.676, 7.351], [5.953, 7.935, 3.297], [0.136, 1.078, 4.062], [3.44, 1.162, 9.997], [7.075, 4.328, 1.488], [3.021, 0.569, 2.703], [3.641, 5.871, 2.766]], "Y": [[1.08, 8.352, 3.338], [4.99, 3.285, 4.783], [1.436, 4.179, 4.283], [6.009, 0.749, 8.254], [4.548, 4.717, 9.084], [4.209, 8.183, 0.538], [8.159, 8.658, 5.397], [8.064, 7.888, 0.649], [2.651, 1.747, 6.552], [1.438, 6.032, 0.723]]}}, "run_times": ["a learned potential's quench at 7 K/ps in LAMMPS, 4 melts to a run, 4 runs (399 to 402 atoms): 2,624 to 2,723 s each on 4 vCPUs (Intel Xeon).", "a learned potential's quench of 6 small cells in LAMMPS (79 atoms): 303 s on 4 vCPUs (AMD EPYC).", "r²SCAN relaxation, 6 runs (79 to 81 atoms): 20 to 76 s each on 16 vCPUs (AMD EPYC, Intel Xeon).", "r²SCAN single point, 6 runs (79 to 81 atoms): 6 to 21 s each on 16 vCPUs (AMD EPYC, Intel Xeon).", "HSE06 single point, 6 runs (79 to 81 atoms): 15 to 29 s each on 16 vCPUs (AMD EPYC, Intel Xeon)."]}